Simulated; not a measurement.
{"formula": "Zr5ZnGe3", "space_group": "P6_3/mcm", "property": "Bader charges", "method": {"name": "r²SCAN, with Bader's analysis of the density", "program": "our DFT code", "known_error": "In our tests on over 100 crystals, our DFT code's and VASP's mean charges of an element differed by 0.01 e in the median, and by about 0.3 e at most, in perchlorates, where our DFT code's match a calculation with all the electrons."}, "notes": ["Sites are numbered by element in the order of the structure's list, and are given only where an element's atoms differ by 0.05 e or more.", "A Bader charge is not an oxidation state: in a salt it's usually smaller, and in an alloy it also counts how the atoms share the space.", "Our own script averages the atoms' charges, and gives any maximum of the density on a bond between two like atoms of a non-metal or metalloid to those atoms.", "Electrons between the atoms, as in an electride, count as an atom's unless the density has a maximum there."], "structure": {"cell": {"a": 8.291, "c": 5.7}, "sites": [["Zr", "4d", "1/3", "2/3", 0], ["Zr", "6g", 0.276, 0, 0.25], ["Zn", "2b", 0, 0, 0], ["Ge", "6g", 0.6197, 0, 0.25]], "relaxed_in": "r²SCAN", "starting_structure": "a guess, made by putting other elements into another crystal's structure, and relaxing or resizing it with learned potentials"}, "values": {"mean_charges_e": {"Zr": 1.19, "Zn": -0.93, "Ge": -1.68}, "charges_of_unlike_sites_e": {"Zr1": 1.0, "Zr2": 1.33}, "mean_basin_volumes_Å3": {"Zr": 15.8, "Zn": 17.8, "Ge": 24.3}}, "ground_state": {"method": "r²SCAN", "program": "our DFT code", "energy_above_hull_meV_per_atom": 44, "magnetic_order": "none"}, "run_times": {"this_property": ["Our DFT code, r²SCAN single point with Bader charges (18 atoms, 324 k-points): 85 s on 4 vCPUs (Intel Xeon)."]}}